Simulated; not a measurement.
{"material": "P4₂/mnm MgF₂(110) on P4₂/mnm SnO₂(100)", "family": "junctions of semiconductors and insulators", "design": {"substrate": "SnO2", "film": "MgF2", "fit": 1}, "method": "One abrupt interface between two stoichiometric slabs in vacuum, at 0 K, with the film strained to the substrate. Indices are on the axes of each space group's standard setting. Each crystal was relaxed beforehand in r²SCAN+rVV10 in VASP. The learned potential PET-MAD ranked its faces and endings, and with D3 chose the arrangement, and but for magnetic metals and some other magnets set the film's thinning and inner displacements and each slab's far face, which DFT holds as they are. r²SCAN+rVV10 in our DFT code (PAW, 480 eV, dipole correction) relaxed up to 6 Å on each side of the interface, and the same atoms of each slab alone, for up to three pairs of endings. The values are those of the pair with the highest work of separation less the cost of its two cuts, which is the potential's less what the bare slabs gain in DFT. Band edges are those of the unstrained bulk crystals in HSE06, plus any spin–orbit shift from r²SCAN in VASP, lined up by the atoms' potentials in each slab's middle, and followed to the interface along any field there.", "check_against_measurements": {"summary": "The valence offsets were compared with published measurements on 103 pairs, whatever face was measured, and the conduction offsets on 40, many of them derived from measured gaps. They were 0.91 and 0.93 eV off (root mean square). Half of the valence offsets were within 0.38 eV, but 19 missed by over 1 eV, and the worst by 3.9 eV. Sorted afterwards, those with a face that is said to be made neutral by a partly filled plane, or with a warning of a field, did no better than predicting no change, and those with a gap of over 6 eV were about 1.2 eV off. The work and the dipole are unchecked. About a fifth of the library was added after this comparison: most of its magnets, ordered alloys and semimetals, every crystal of over 24 atoms, and those with Pr, Nd or a noble gas.", "properties": {"valence offset": {"bar": "missed, with a mean error in a change of 0.92 eV, against a bar of 0.35 and 1.76 for predicting no change", "least_change_taken_as_resolved": "0.95 eV"}, "conduction offset": {"bar": "missed, with a mean error in a change of 0.70 eV, against a bar of 0.35 and 1.42 for predicting no change", "least_change_taken_as_resolved": "0.95 eV"}}}, "warnings": ["Nothing tests how far the two crystals would react in time, or whether this interface could be grown. Other faces, endings or oxygen contents can give very different values."], "caution": "Some of these results are doubtful; see the notes after them.", "substrate": {"formula": "SnO2", "space_group": "P4_2/mnm", "lattice_lengths_A": [4.752, 4.752, 3.205], "face": "(100)", "cells_in_the_ending": 1, "outer_planes_before_relaxing": "O, Sn at 0.9 Å, O at 1.8 Å, O at 2.4 Å", "on_the_relaxed_bare_face": "each element's outermost atom lies at a depth of 0.0 Å for O and 1.0 Å for Sn", "hse06_gap_eV": 2.85, "r2scan_rvv10_gap_without_spin_orbit_coupling_eV": 1.75, "spin_orbit_coupling_included": true, "bare_ionisation_energy_eV": 9.29, "bare_electron_affinity_eV": 6.44}, "film": {"formula": "MgF2", "space_group": "P4_2/mnm", "lattice_lengths_A": [4.586, 4.586, 3.027], "face": "(110)", "cells_in_the_ending": 1, "outer_planes_before_relaxing": "F, Mg₂F₂ at 1.3 Å, F at 2.6 Å", "on_the_relaxed_bare_face": "each element's outermost atom lies at a depth of 0.0 Å for F and 1.1 Å for Mg", "note": "The lattice lengths are the unstrained crystal's, and the bare levels the strained film's.", "hse06_gap_eV": 9.63, "r2scan_rvv10_gap_without_spin_orbit_coupling_eV": 8.14, "spin_orbit_coupling_included": false, "bare_ionisation_energy_eV": 11.1, "bare_electron_affinity_eV": 1.47}, "fit": "3 cells of MgF₂(110) on 4 of SnO₂(100), with [1-10] along [001], in 60.9 Å² and 204 atoms; the film is strained by +4.7% and −1.2% in the plane and −1.1% along its normal", "values": {"valence_offset_eV": -1.87, "conduction_offset_eV": 4.9, "work_of_separation_J_per_m2": 0.77, "shortest_distance_across_A": 1.96, "interface_dipole_eV": -0.06, "alignment": "straddling (type I), with the lower conduction edge in SnO₂ and the higher valence edge in SnO₂"}, "standard_errors": {}, "definitions": {"valence_offset_eV": "The film's valence edge less the substrate's.", "conduction_offset_eV": "The film's conduction edge less the substrate's.", "work_of_separation_J_per_m2": "The energy to part the interface into two relaxed slabs, with the film still strained.", "shortest_distance_across_A": "The shortest distance between an atom of the substrate and one of the film.", "interface_dipole_eV": "How far joining raises the film's levels against the substrate's, from where a common vacuum level puts them."}, "search": ["the learned potential PET-MAD, with D3's dispersion, relaxed 32 placings, and has a work of separation of 0.74 J/m² for this one", "SnO₂ ends, before relaxing and in one cell of its face, in O, Sn at 0.9 Å, O at 1.8 Å, O at 2.4 Å", "MgF₂ ends, before relaxing and in one cell of its face, in F, Mg₂F₂ at 1.3 Å, F at 2.6 Å"], "other_endings": [], "bonding": "shortest distance across 1.96 Å (F–Sn, the film's atom first); contacts within 1.17 times their covalent radii and 0.7 Å of both atoms' shortest: F–Sn 3.3 per nm² at 1.96–2.07 Å, Mg–O 6.6 per nm² at 2.03–2.10 Å", "structure": {"cell_A": [[6.41, 0.0, 0.0], [0.0, 9.504, 0.0], [0.0, 0.0, 51.2]], "symbols": "O Sn O O Sn O O Sn O O Sn O O Sn O O Sn O O Sn O O Sn O O Sn O O Sn O O Sn O O Sn O O Sn O O Sn O O Sn O O Sn O O Sn O O Sn O O Sn O O Sn O O Sn O O Sn O O Sn O O Sn O O Sn O O Sn O O Sn O O Sn O O Sn O O Sn O O Sn O O Sn O F Mg Mg F F F F Mg Mg F F F F Mg Mg F F F F Mg Mg F F F F Mg Mg F F F F Mg Mg F F F F Mg Mg F F F F Mg Mg F F F F Mg Mg F F F F Mg Mg F F F F Mg Mg F F F F Mg Mg F F F F Mg Mg F F F F Mg Mg F F F F Mg Mg F F F F Mg Mg F F F F Mg Mg F F F F Mg Mg F F F", "substrate_atoms": 96, "positions_from_the_learned_potential_A": [[6.41, 1.73, 6.55], [1.6, 2.32, 7.58], [0.0, 3.43, 8.44], [1.6, 0.97, 9.1], [6.41, 0.01, 9.99], [1.6, 3.82, 10.89], [0.0, 1.45, 11.45], [1.6, 2.38, 12.36], [0.0, 3.3, 13.28], [1.6, 0.92, 13.81], [0.0, 0.0, 14.73], [1.6, 3.83, 15.66], [0.0, 1.45, 16.19], [1.6, 2.38, 17.11], [0.0, 3.3, 18.03], [1.6, 0.92, 18.56], [0.0, 0.0, 19.49], [1.6, 3.86, 20.42], [0.01, 1.5, 20.87], [1.6, 2.38, 21.81], [0.01, 3.26, 22.78], [1.57, 0.96, 23.28], [6.38, 0.06, 24.35], [1.66, 4.14, 25.33], [6.41, 6.48, 6.55], [1.6, 7.07, 7.58], [0.0, 8.18, 8.44], [1.6, 5.72, 9.1], [6.41, 4.76, 9.99], [1.6, 8.57, 10.89], [0.0, 6.2, 11.45], [1.6, 7.13, 12.36], [0.0, 8.05, 13.28], [1.6, 5.68, 13.81], [0.0, 4.75, 14.73], [1.6, 8.58, 15.66], [0.0, 6.2, 16.19], [1.6, 7.13, 17.11], [0.0, 8.05, 18.03], [1.6, 5.68, 18.56], [0.0, 4.75, 19.49], [1.6, 8.6, 20.46], [6.41, 6.21, 20.96], [1.59, 7.12, 21.9], [6.38, 8.02, 22.91], [1.63, 5.66, 23.32], [0.02, 4.65, 24.24], [1.65, 8.75, 25.23], [3.2, 1.73, 6.55], [4.81, 2.32, 7.58], [3.2, 3.43, 8.44], [4.81, 0.97, 9.1], [3.2, 0.01, 9.99], [4.81, 3.82, 10.89], [3.2, 1.45, 11.45], [4.81, 2.38, 12.36], [3.2, 3.3, 13.28], [4.81, 0.92, 13.81], [3.2, 0.0, 14.73], [4.81, 3.83, 15.66], [3.2, 1.45, 16.19], [4.81, 2.38, 17.11], [3.2, 3.3, 18.03], [4.81, 0.92, 18.56], [3.2, 0.0, 19.49], [4.81, 3.86, 20.42], [3.2, 1.48, 20.9], [4.82, 2.37, 21.82], [3.2, 3.24, 22.8], [4.83, 0.87, 23.16], [3.16, 0.03, 24.12], [4.81, 3.8, 25.24], [3.2, 6.48, 6.55], [4.81, 7.07, 7.58], [3.2, 8.18, 8.44], [4.81, 5.72, 9.1], [3.2, 4.76, 9.99], [4.81, 8.57, 10.89], [3.2, 6.2, 11.45], [4.81, 7.13, 12.36], [3.2, 8.05, 13.28], [4.81, 5.68, 13.81], [3.2, 4.75, 14.73], [4.81, 8.58, 15.66], [3.2, 6.2, 16.19], [4.81, 7.13, 17.11], [3.2, 8.05, 18.03], [4.81, 5.68, 18.56], [3.2, 4.75, 19.49], [4.81, 8.59, 20.43], [3.2, 6.22, 20.94], [4.81, 7.11, 21.87], [3.22, 7.99, 22.84], [4.79, 5.63, 23.32], [3.25, 4.67, 24.24], [4.62, 9.48, 25.43], [1.79, 8.06, 44.65], [4.99, 8.06, 43.28], [1.78, 0.14, 43.54], [3.78, 0.14, 43.48], [6.19, 0.14, 43.48], [1.78, 8.06, 42.14], [4.99, 8.05, 41.38], [1.78, 8.06, 40.18], [4.99, 0.13, 40.1], [0.52, 0.14, 40.15], [3.05, 0.13, 40.15], [4.99, 8.05, 38.88], [1.78, 8.05, 38.19], [4.99, 8.06, 36.93], [1.78, 0.13, 36.93], [3.73, 0.14, 36.93], [6.24, 0.13, 36.93], [1.78, 8.05, 35.68], [4.99, 8.05, 34.98], [1.78, 8.06, 33.73], [4.99, 0.13, 33.73], [0.53, 0.14, 33.73], [3.04, 0.13, 33.73], [4.99, 8.05, 32.47], [1.78, 8.05, 31.77], [4.96, 8.04, 30.54], [1.78, 0.14, 30.48], [3.75, 0.15, 30.52], [6.23, 0.12, 30.52], [1.87, 8.07, 29.25], [4.67, 7.9, 28.6], [1.46, 8.26, 27.25], [4.87, 0.01, 27.44], [0.4, 0.33, 27.92], [2.88, 0.23, 27.37], [6.01, 8.09, 26.62], [1.79, 1.72, 44.65], [4.99, 1.72, 43.28], [1.78, 3.3, 43.54], [3.78, 3.3, 43.48], [6.19, 3.3, 43.48], [1.78, 1.72, 42.14], [4.99, 1.72, 41.38], [1.78, 1.72, 40.18], [4.99, 3.3, 40.1], [0.52, 3.3, 40.15], [3.05, 3.3, 40.15], [4.99, 1.72, 38.88], [1.78, 1.72, 38.19], [4.99, 1.72, 36.93], [1.78, 3.3, 36.93], [3.73, 3.31, 36.93], [6.24, 3.3, 36.93], [1.78, 1.72, 35.68], [4.99, 1.72, 34.98], [1.78, 1.72, 33.73], [4.99, 3.3, 33.73], [0.53, 3.31, 33.73], [3.04, 3.3, 33.73], [4.99, 1.72, 32.47], [1.78, 1.72, 31.77], [5.0, 1.72, 30.48], [1.83, 3.32, 30.54], [3.79, 3.3, 30.56], [6.27, 3.32, 30.46], [1.87, 1.79, 29.33], [4.85, 1.75, 28.44], [1.56, 1.78, 27.4], [4.94, 3.3, 27.2], [0.44, 3.41, 27.55], [3.01, 3.13, 27.28], [0.39, 1.6, 25.69], [1.79, 4.89, 44.65], [4.99, 4.89, 43.28], [1.78, 6.47, 43.54], [3.78, 6.47, 43.48], [6.19, 6.47, 43.48], [1.78, 4.89, 42.14], [4.99, 4.89, 41.38], [1.78, 4.89, 40.18], [4.99, 6.47, 40.1], [0.52, 6.47, 40.15], [3.05, 6.47, 40.15], [4.99, 4.89, 38.88], [1.78, 4.89, 38.19], [4.99, 4.89, 36.93], [1.78, 6.47, 36.93], [3.73, 6.48, 36.93], [6.24, 6.47, 36.93], [1.78, 4.89, 35.68], [4.99, 4.89, 34.98], [1.78, 4.89, 33.73], [4.99, 6.47, 33.73], [0.53, 6.48, 33.73], [3.04, 6.47, 33.73], [4.99, 4.89, 32.47], [1.78, 4.89, 31.77], [4.99, 4.88, 30.48], [1.8, 6.47, 30.45], [3.75, 6.44, 30.61], [6.25, 6.46, 30.45], [2.04, 4.83, 29.27], [4.92, 4.9, 28.43], [1.9, 4.79, 27.28], [5.24, 6.47, 27.3], [0.88, 6.37, 27.71], [3.39, 6.02, 26.55], [6.1, 6.02, 25.62]], "relaxed_positions_A": [[6.41, 1.73, 6.55], [1.6, 2.32, 7.58], [0.0, 3.43, 8.44], [1.6, 0.97, 9.1], [6.41, 0.01, 9.99], [1.6, 3.82, 10.89], [0.0, 1.45, 11.45], [1.6, 2.38, 12.36], [0.0, 3.3, 13.28], [1.6, 0.92, 13.81], [0.0, 0.0, 14.73], [1.6, 3.83, 15.66], [0.0, 1.45, 16.19], [1.6, 2.38, 17.11], [0.0, 3.3, 18.03], [1.6, 0.92, 18.56], [0.0, 0.0, 19.49], [1.61, 3.85, 20.41], [0.01, 1.5, 20.86], [1.61, 2.38, 21.81], [0.01, 3.27, 22.76], [1.57, 0.96, 23.26], [6.38, 0.06, 24.34], [1.67, 4.11, 25.32], [6.41, 6.48, 6.55], [1.6, 7.07, 7.58], [0.0, 8.18, 8.44], [1.6, 5.72, 9.1], [6.41, 4.76, 9.99], [1.6, 8.57, 10.89], [0.0, 6.2, 11.45], [1.6, 7.13, 12.36], [0.0, 8.05, 13.28], [1.6, 5.68, 13.81], [0.0, 4.75, 14.73], [1.6, 8.58, 15.66], [0.0, 6.2, 16.19], [1.6, 7.13, 17.11], [0.0, 8.05, 18.03], [1.6, 5.68, 18.56], [0.0, 4.75, 19.49], [1.6, 8.6, 20.45], [6.41, 6.21, 20.95], [1.59, 7.12, 21.91], [6.37, 8.02, 22.9], [1.63, 5.66, 23.32], [0.02, 4.64, 24.23], [1.64, 8.74, 25.2], [3.2, 1.73, 6.55], [4.81, 2.32, 7.58], [3.2, 3.43, 8.44], [4.81, 0.97, 9.1], [3.2, 0.01, 9.99], [4.81, 3.82, 10.89], [3.2, 1.45, 11.45], [4.81, 2.38, 12.36], [3.2, 3.3, 13.28], [4.81, 0.92, 13.81], [3.2, 0.0, 14.73], [4.81, 3.83, 15.66], [3.2, 1.45, 16.19], [4.81, 2.38, 17.11], [3.2, 3.3, 18.03], [4.81, 0.92, 18.56], [3.2, 0.0, 19.49], [4.81, 3.85, 20.41], [3.2, 1.48, 20.88], [4.81, 2.37, 21.82], [3.21, 3.24, 22.79], [4.83, 0.86, 23.14], [3.15, 0.03, 24.11], [4.82, 3.78, 25.22], [3.2, 6.48, 6.55], [4.81, 7.07, 7.58], [3.2, 8.18, 8.44], [4.81, 5.72, 9.1], [3.2, 4.76, 9.99], [4.81, 8.57, 10.89], [3.2, 6.2, 11.45], [4.81, 7.13, 12.36], [3.2, 8.05, 13.28], [4.81, 5.68, 13.81], [3.2, 4.75, 14.73], [4.81, 8.58, 15.66], [3.2, 6.2, 16.19], [4.81, 7.13, 17.11], [3.2, 8.05, 18.03], [4.81, 5.68, 18.56], [3.2, 4.75, 19.49], [4.81, 8.59, 20.43], [3.2, 6.23, 20.93], [4.81, 7.11, 21.87], [3.22, 8.0, 22.83], [4.79, 5.63, 23.31], [3.25, 4.67, 24.25], [4.61, 9.51, 25.43], [1.79, 8.06, 44.63], [4.99, 8.06, 43.26], [1.78, 0.14, 43.53], [3.78, 0.14, 43.46], [6.19, 0.14, 43.47], [1.78, 8.06, 42.12], [4.99, 8.06, 41.36], [1.78, 8.06, 40.17], [4.99, 0.14, 40.09], [0.52, 0.14, 40.13], [3.04, 0.14, 40.13], [4.99, 8.06, 38.87], [1.78, 8.06, 38.17], [4.99, 8.06, 36.92], [1.78, 0.14, 36.92], [3.73, 0.14, 36.92], [6.24, 0.13, 36.92], [1.78, 8.06, 35.66], [4.99, 8.06, 34.96], [1.78, 8.06, 33.71], [4.99, 0.14, 33.71], [0.53, 0.14, 33.71], [3.04, 0.13, 33.71], [4.99, 8.06, 32.45], [1.78, 8.06, 31.76], [4.95, 8.03, 30.52], [1.78, 0.15, 30.47], [3.74, 0.15, 30.48], [6.22, 0.11, 30.48], [1.86, 8.08, 29.23], [4.66, 7.89, 28.58], [1.45, 8.27, 27.24], [4.86, 0.01, 27.44], [0.38, 0.34, 27.88], [2.87, 0.23, 27.35], [5.99, 8.09, 26.59], [1.79, 1.72, 44.63], [4.99, 1.72, 43.26], [1.78, 3.31, 43.53], [3.78, 3.3, 43.46], [6.19, 3.31, 43.47], [1.78, 1.72, 42.12], [4.99, 1.72, 41.36], [1.78, 1.72, 40.17], [4.99, 3.3, 40.09], [0.52, 3.3, 40.13], [3.04, 3.3, 40.13], [4.99, 1.72, 38.87], [1.78, 1.72, 38.17], [4.99, 1.72, 36.92], [1.78, 3.3, 36.92], [3.73, 3.31, 36.92], [6.24, 3.3, 36.92], [1.78, 1.72, 35.66], [4.99, 1.72, 34.96], [1.78, 1.72, 33.71], [4.99, 3.3, 33.71], [0.53, 3.31, 33.71], [3.04, 3.3, 33.71], [4.99, 1.72, 32.45], [1.78, 1.72, 31.76], [5.0, 1.72, 30.47], [1.82, 3.32, 30.54], [3.78, 3.29, 30.54], [6.26, 3.32, 30.43], [1.86, 1.79, 29.31], [4.85, 1.75, 28.43], [1.56, 1.78, 27.38], [4.94, 3.3, 27.2], [0.44, 3.41, 27.52], [3.01, 3.13, 27.26], [0.39, 1.61, 25.65], [1.79, 4.89, 44.63], [4.99, 4.89, 43.26], [1.78, 6.47, 43.53], [3.78, 6.47, 43.46], [6.19, 6.47, 43.47], [1.78, 4.89, 42.12], [4.99, 4.89, 41.36], [1.78, 4.89, 40.17], [4.99, 6.47, 40.09], [0.52, 6.47, 40.13], [3.04, 6.47, 40.13], [4.99, 4.89, 38.87], [1.78, 4.89, 38.17], [4.99, 4.89, 36.92], [1.78, 6.47, 36.92], [3.73, 6.48, 36.92], [6.24, 6.47, 36.92], [1.78, 4.89, 35.66], [4.99, 4.89, 34.96], [1.78, 4.89, 33.71], [4.99, 6.47, 33.71], [0.53, 6.48, 33.71], [3.04, 6.47, 33.71], [4.99, 4.89, 32.45], [1.78, 4.89, 31.76], [4.98, 4.88, 30.47], [1.8, 6.47, 30.45], [3.74, 6.44, 30.58], [6.25, 6.46, 30.41], [2.03, 4.83, 29.25], [4.91, 4.9, 28.41], [1.91, 4.78, 27.27], [5.25, 6.47, 27.29], [0.89, 6.37, 27.67], [3.41, 5.98, 26.47], [6.1, 6.01, 25.6]], "largest_force_eV_per_A": 0.069}, "notes_on_the_results": {"warnings": ["The joined cell has rearranged, moving an atom of F in MgF₂ by 1.9 Å, and another search could end elsewhere.", "The crystals have begun to react or mix, and the values include that. These atoms have lost at least half of their shortest bonds to their own crystal, and are bonded to the other: 2 F of MgF₂ (from Mg to Sn)."]}, "run_times": ["structure search with the learned potential PET-MAD and D3 (204 atoms): 550 s on 16 vCPUs (AMD EPYC).", "r²SCAN+rVV10 potentials and edges of a bulk crystal in our DFT code, 2 runs (6 atoms): 3 to 6 s each on 16 vCPUs (AMD EPYC, Intel Xeon).", "HSE06 band edges of a bulk crystal in our DFT code, 2 runs (6 atoms): 5 s each on 16 vCPUs (AMD EPYC, Intel Xeon).", "r²SCAN+rVV10 relaxation of a slab in our DFT code, 3 runs (96 to 204 atoms): 64 to 631 s each on 16 vCPUs (AMD EPYC).", "r²SCAN+rVV10 single point of a slab in our DFT code, 3 runs (96 to 204 atoms): 21 to 143 s each on 16 vCPUs (AMD EPYC, Intel Xeon)."]}